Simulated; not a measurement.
{"formula": "RaGaH5", "space_group": "P2_1", "property": "band gap", "method": {"name": "HSE06, without phonons or spin–orbit coupling, but for the values that name the coupling", "program": "dft", "known_error": "In our tests on crystals other than halides to which it gave 4 to 6 eV, HSE06 missed 14 measured band gaps by 0.4 eV on average, nearly always too narrow, and 28 edges of absorption by as much, either way."}, "notes": ["HSE06's band edges were sought on its k-mesh, at points where the ground state's bands lie at or near their edges, and where its own levels pointed to a narrower gap. So a place that symmetry doesn't fix is usually taken from those bands, and is only rough.", "The change that spin–orbit coupling makes to the gap is from HSE06 made self-consistent with it.", "Coordinates of k are in the reciprocal axes of the conventional cell.", "The remaining notes are on the crystal's structure and ground state.", "Nearly all the compounds of Ra from which the hull is built are copies of like elements' compounds, so a missing competing phase is likelier than usual."], "structure": {"cell": {"a": 5.051, "b": 4.766, "c": 8.683, "beta": 91.02}, "sites": [["Ra", "2a", 0.2298, 0, 0.3371], ["Ga", "2a", 0.2839, 0.0758, 0.8539], ["H", "2a", 0.0844, 0.9733, 0.7195], ["H", "2a", 0.2032, 0.9596, 0.0142], ["H", "2a", 0.2656, 0.4971, 0.5107], ["H", "2a", 0.2765, 0.4086, 0.8409], ["H", "2a", 0.4264, 0.4838, 0.1928]], "relaxed_in": "r²SCAN", "starting_structure": "a guess, made by putting other elements into another crystal's structure, with its cell estimated from like compounds, by learned potentials and a fit to DFT's volumes"}, "values": {"band_gap_eV": 4.4, "gap_type": "indirect", "valence_top_at": "zone-boundary point k = (0.5, 0, 0)", "conduction_bottom_at": "near k = (0.5, 0.44, 0)", "least_direct_gap_eV": 4.75, "least_direct_gap_at": "zone-boundary point k = (0, 0, 0.5)", "band_gap_with_spin_orbit_eV": 4.41, "least_direct_gap_with_spin_orbit_eV": 4.73}, "ground_state": {"method": "r²SCAN", "program": "dft", "energy_above_hull_meV_per_atom": 0, "band_gap_eV": 3.88, "band_gap_with_spin_orbit_eV": 3.87, "magnetic_order": "none"}, "run_times": {"this_property": ["HSE06 single point with band energies, 2 runs (14 atoms): 10 s (32 k-points, bands at 7 k-points) and 16 s (18 k-points, bands at 4 k-points) on 16 vCPUs.", "HSE06+SOC single point with band energies (14 atoms, 18 k-points, bands at 4 k-points): 5.7 min on 32 vCPUs (AMD EPYC).", "Together these used 3.2 vCPU-hours."]}}